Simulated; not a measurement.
{"subject": "Diffusion of P in place of Si, with one Si vacancy, along the coincidence interface of C54 TiSi2(001) with Si-terminated 3C-SiC(111)", "series": ["Vacancies, alone or with a guest, diffusing along the coincidence interface of C54 TiSi2(001) with Si-terminated 3C-SiC(111), in which the moving element changes", "Diffusion of P in place of Si, with one Si vacancy, along interfaces of TiSi2 (C54), in which the liner or cap changes"], "method": "Plane-wave PAW r²SCAN, at a cutoff of 390 eV, with no spin–orbit coupling, zero-point energy, tunnelling or entropy. The periodic cell has 119 sites and one defect, 8.2 Å from its images. Its size is fixed, as are the atoms at its second interface, 14.9 Å away through the TiSi2 and 10.3 Å on the other side. The perfect crystal's cell has 96 sites, and meshes that are about as dense. A learned potential proposed the defect's forms and the hops between them, some of several atoms at once, from 4.5 Å into the TiSi2, where heights are negative, to 1.0 Å beyond the interface. Any Si site of the SiC in that zone counted as the wire's do. The guest wasn't tried on the other sites of the SiC or inside that, where it may lie lower. An optimiser of ours then relaxed on r²SCAN's forces the forms that might be lowest, and the forms and saddles of the lowest routes, aiming at 0.03 eV/Å, on 6 k-points and with a Gaussian smearing of 0.25 eV. Those runs had no spin. It passed by those of the host's hops that the potential, corrected by the case's DFT results, put about 0.3 eV or more under their route's top. Hops in which atoms pass from site to site in a ring round the cell, or that take an antisite about half its width from the rest of the defect, were left out. Each relaxed hop was traced from end to end, in steps that move no atom by more than about 1 Å, so a short one may have no points but its ends and its top. No frequencies were calculated. Each energy is a single point on 39 k-points, with a search for lower electronic states, extrapolated from a smearing of 0.15 eV. There the program solves a few k-points and interpolates to the rest, and the search's trials take a coarser mesh. The other methods are such single points on r²SCAN's deciding structures, on 39 k-points, scaled to their own volume of TiSi2: PBEsol (390 eV, lengths × 0.996) and RPBE (390 eV, lengths × 1.0114). Lengths, charges and moments are r²SCAN's. A route is a chain of hops that carries P on without end, at least partly along the named direction, and its migration barrier is its highest point over that defect's lowest form. A guest and its vacancy or extra atom travel together, within about half the cell's width, so routes on which they part are left out. Of the host's atoms only Si was sent from site to site, so forms and routes with antisites weren't sought, though any that turned up count. They could raise or lower the barrier. Each migration barrier counts from the lowest state in its own cell, so where the interface binds the mover it can have a higher one than the crystal and still carry more.", "known_errors": "In random cases without a gap, a second search, twice as hard and on another potential, changed the easiest direction's value by 0.03 eV on average (2% of the mean value), and by over 0.1 eV in 4 of 32, and the other direction's by 0.02 eV on average (1% of the mean value), and by over 0.1 eV in 3 of 32. In tests, mostly of metals' grain boundaries, a new search in a cell of about twice the area changed the easiest direction's value by 0.15 eV on average (8% of the mean value), and by over 0.1 eV in 7 of 12, and the other direction's by 0.13 eV on average (6% of the mean value), and by over 0.1 eV in 3 of 11. One ordered boundary or interface at 0 K isn't a real one, which is more disordered and has many routes. ", "lab_check": "This sort missed its lab check, of activation energies along wires' interfaces. Differences between liners or caps were off by 0.39 eV, or 128% of their measured size. Real liners and caps are often amorphous, and ours are crystals.", "clean_interface": {"method": "r²SCAN", "surface_cells_of_wire_and_partner": [3, 7], "angle_between_their_shortest_lattice_vectors_deg": 10.7, "wire_strain_percent": 0, "partner_principal_strains_percent": [1.6, 1.0], "wire_thickness_A": 14.9, "partner_thickness_A": 10.3, "wire_atoms_in_a_full_layer": 9, "wire_atoms_added_at_the_interface": 0, "wires_outer_layers": [{"atoms": 9, "spacing_from_the_partners_first_layer_A": 2.26}], "pairs_across_the_interface": {"Si-C": {"shortest_A": 3.11}, "Si-Si": {"shortest_A": 2.36, "within_2.66_A": {"pairs_per_nm2": 10.2, "mean_A": 2.51}}, "Ti-C": {"shortest_A": 2.49, "within_2.83_A": {"pairs_per_nm2": 3.4, "mean_A": 2.57}}, "Ti-Si": {"shortest_A": 2.61, "within_3.25_A": {"pairs_per_nm2": 15.3, "mean_A": 2.81}}}, "work_of_separation_J_m2": 2.83, "parted_face": "The faces keep the interface's own arrangement or number of atoms, so they aren't both perfect.", "work_of_adhesion_against_a_perfect_face_J_m2": 2.8, "work_of_parting_one_layer_within_the_wire_J_m2": 2.85, "found_by": "learned potentials' searches over translations and the number of the wire's formula units, with the lowest forms relaxed in r²SCAN. The orientation and termination were chosen, and the interface was kept sharp.", "antisites": "The clean interface already has Ti on a site of the crystal's Si (0.8 Å from the plane) and Si on a site of the crystal's Ti (1.4 Å from the plane). Sites here are named by their atoms in the clean cell. So a guest or vacancy in such an atom's place is really on the other sublattice, and its binding includes that antisite's removal, while the other element in its place restores the crystal's order."}, "in_the_perfect_crystal": [{"defect": "P in place of Si, with one Si vacancy", "searched": {"PET-MAD": {"starts": 48, "forms": 21, "paths": 62}, "r²SCAN": {"forms": 9, "paths": 7}}, "forms": [{"form": "A", "P": {"neighbours_A": {"Si": [2.48, 2.64, 2.84, 2.87], "Ti": [2.49, 2.51, 2.61, 2.71, 2.77]}, "next_atom_beyond_those_A": 3.18, "Voronoi_volume_A3": 15.2, "from_the_nearest_Si_site_A": 0.06, "Bader_charge_e": -1.21}, "emptiest_Si_site_before_it_was_emptied": {"neighbours_A": {"Si": [2.52, 2.52, 2.67, 2.79, 2.79, 3.19, 3.19, 3.19, 3.19], "Ti": [2.55, 2.55, 2.74, 2.74, 2.78]}, "next_atom_beyond_those_A": 4.18, "Voronoi_volume_A3": 13.9}, "nearest_atom_to_that_site_now_A": 2.48, "P_to_that_A": 2.54, "over_the_lowest_form_eV": {"r²SCAN": 0.0}}, {"form": "B", "P": {"neighbours_A": {"Si": [2.47, 2.6, 2.73, 2.92], "Ti": [2.48, 2.51, 2.65, 2.7, 2.79]}, "next_atom_beyond_those_A": 3.16, "Voronoi_volume_A3": 14.8, "from_the_nearest_Si_site_A": 0.11, "Bader_charge_e": -1.23}, "emptiest_Si_site_before_it_was_emptied": {"neighbours_A": {"Si": [2.52, 2.52, 2.67, 2.79, 2.79, 3.19, 3.19, 3.19, 3.19], "Ti": [2.55, 2.55, 2.74, 2.74, 2.78]}, "next_atom_beyond_those_A": 4.18, "Voronoi_volume_A3": 13.9}, "nearest_atom_to_that_site_now_A": 2.52, "P_to_that_A": 2.69, "over_the_lowest_form_eV": {"r²SCAN": 0.01}}, {"form": "C", "P": {"neighbours_A": {"Si": [2.29, 2.29], "Ti": [2.48, 2.48, 2.54, 2.82, 2.84]}, "next_atom_beyond_those_A": 3.6, "Voronoi_volume_A3": 16.4, "from_the_nearest_Si_site_A": 1.47, "Bader_charge_e": -1.69}, "emptiest_Si_site_before_it_was_emptied": {"neighbours_A": {"Si": [2.52, 2.52, 2.67, 2.79, 2.79, 3.19, 3.19, 3.19, 3.19], "Ti": [2.55, 2.55, 2.74, 2.74, 2.78]}, "next_atom_beyond_those_A": 4.18, "Voronoi_volume_A3": 13.9}, "nearest_atom_to_that_site_now_A": 1.5, "P_to_that_A": 1.5, "over_the_lowest_form_eV": {"r²SCAN": 0.2}}, {"form": "D", "P": {"neighbours_A": {"Ti": [2.5, 2.5, 2.67, 2.67, 2.74], "Si": [2.53, 2.54, 2.64, 2.89, 2.89, 3.19, 3.2, 3.25, 3.25]}, "next_atom_beyond_those_A": 4.13, "Voronoi_volume_A3": 13.8, "from_the_nearest_Si_site_A": 0.06, "Bader_charge_e": -1.17}, "emptiest_Si_site_before_it_was_emptied": {"neighbours_A": {"Si": [2.52, 2.52, 2.67, 2.79, 2.79, 3.19, 3.19, 3.19, 3.19], "Ti": [2.55, 2.55, 2.74, 2.74, 2.78]}, "next_atom_beyond_those_A": 4.18, "Voronoi_volume_A3": 13.9}, "nearest_atom_to_that_site_now_A": 2.52, "P_to_that_A": 5.61, "over_the_lowest_form_eV": {"r²SCAN": 0.26}}, {"form": "E", "P": {"neighbours_A": {"Ti": [2.49, 2.5, 2.67, 2.7, 2.75], "Si": [2.53, 2.55, 2.66, 2.88, 2.93]}, "next_atom_beyond_those_A": 3.21, "Voronoi_volume_A3": 13.9, "from_the_nearest_Si_site_A": 0.03, "Bader_charge_e": -1.17}, "emptiest_Si_site_before_it_was_emptied": {"neighbours_A": {"Si": [2.52, 2.52, 2.67, 2.79, 2.79, 3.19, 3.19, 3.19, 3.19], "Ti": [2.55, 2.55, 2.74, 2.74, 2.78]}, "next_atom_beyond_those_A": 4.18, "Voronoi_volume_A3": 13.9}, "nearest_atom_to_that_site_now_A": 2.5, "P_to_that_A": 4.78, "over_the_lowest_form_eV": {"r²SCAN": 0.26}}], "main_hops": [{"hop": 1, "between_forms": ["B", "C"], "atoms_that_move_A": [["P", 1.37]], "P_at_the_top": {"neighbours_A": {"Si": [2.31, 2.56], "Ti": [2.47, 2.49, 2.54, 2.55]}, "next_atom_beyond_those_A": 3.2, "Voronoi_volume_A3": 16.1, "Bader_charge_e": -1.35}, "top_over_its_two_ends_eV": {"r²SCAN": [0.32, 0.13]}, "top_over_the_lowest_form_eV": {"r²SCAN": 0.33}}, {"hop": 2, "between_forms": ["E", "D"], "atoms_that_move_A": [["Si", 2.61]], "Si_at_the_top": {"neighbours_A": {"Si": [2.3, 2.42], "Ti": [2.51, 2.51, 2.58, 2.71]}, "next_atom_beyond_those_A": 3.19, "Voronoi_volume_A3": 16.7, "Bader_charge_e": -0.74}, "top_over_its_two_ends_eV": {"r²SCAN": [0.35, 0.36]}, "top_over_the_lowest_form_eV": {"r²SCAN": 0.61}}], "lowest_route_in_any_direction": {"hops_in_a_repeat": 12, "repeat_A": 4.78, "highest_hop": 2, "migration_barrier_eV": {"r²SCAN": 0.61, "PBEsol": 0.67, "RPBE": 0.6}}}], "at_the_interface": [{"defect": "P in place of Si, with one Si vacancy", "searched": {"PET-MAD": {"starts": 164, "forms": 141, "paths": 410}, "r²SCAN": {"forms": 26, "paths": 20, "further_tops_looked_at": 29}}, "forms": [{"form": "A", "P": {"height_A": -1.0, "neighbours_A": {"Si": [2.29, 2.92], "Ti": [2.43, 2.51, 2.56, 2.69]}, "next_atom_beyond_those_A": 3.13, "Voronoi_volume_A3": 16.8, "from_the_nearest_Si_site_A": 0.23, "Bader_charge_e": -1.54}, "emptiest_Si_site_before_it_was_emptied": {"height_A": -1.18, "neighbours_A": {"Ti": [2.53, 2.62, 2.68], "Si": [2.54, 2.56, 2.58, 2.58, 2.91, 3.11, 3.12]}, "next_atom_beyond_those_A": 3.2, "Voronoi_volume_A3": 14.8}, "nearest_atom_to_that_site_now_A": 2.44, "P_to_that_A": 2.49, "over_the_lowest_form_eV": {"r²SCAN": 0.0}}, {"form": "B", "P": {"height_A": -3.37, "neighbours_A": {"Ti": [2.4, 2.45, 2.63, 2.75, 2.76], "Si": [2.54, 2.55, 2.75]}, "next_atom_beyond_those_A": 3.05, "Voronoi_volume_A3": 14.9, "from_the_nearest_Si_site_A": 0.14, "Bader_charge_e": -1.21}, "emptiest_Si_site_before_it_was_emptied": {"height_A": -3.44, "neighbours_A": {"Si": [2.42, 2.42, 2.55, 2.58, 2.77, 2.95, 3.01], "Ti": [2.48, 2.63, 2.73, 2.9]}, "next_atom_beyond_those_A": 3.19, "Voronoi_volume_A3": 13.6}, "nearest_atom_to_that_site_now_A": 2.25, "P_to_that_A": 2.71, "over_the_lowest_form_eV": {"r²SCAN": 0.73}}, {"form": "C", "P": {"height_A": -3.48, "neighbours_A": {"Ti": [2.39, 2.57, 2.7, 2.77], "Si": [2.41, 2.42, 2.62, 2.66]}, "next_atom_beyond_those_A": 3.04, "Voronoi_volume_A3": 14.4, "from_the_nearest_Si_site_A": 0.08, "Bader_charge_e": -1.27}, "emptiest_Si_site_before_it_was_emptied": {"height_A": -3.35, "neighbours_A": {"Si": [2.49, 2.55, 2.67, 2.77, 2.89, 3.1, 3.14, 3.17, 3.21], "Ti": [2.51, 2.52, 2.7, 2.8, 2.8]}, "next_atom_beyond_those_A": 4.15, "Voronoi_volume_A3": 13.9}, "nearest_atom_to_that_site_now_A": 2.41, "P_to_that_A": 2.71, "over_the_lowest_form_eV": {"r²SCAN": 1.59}}], "main_hops": [{"hop": 1, "between_forms": ["one that isn't listed", "one that isn't listed"], "atoms_that_move_A": [["P", 1.51]], "P_at_the_top": {"height_A": -3.61, "neighbours_A": {"Si": [2.31, 2.58], "Ti": [2.43, 2.49, 2.57, 2.61]}, "next_atom_beyond_those_A": 2.99, "Voronoi_volume_A3": 15.5, "Bader_charge_e": -1.34}, "top_over_the_lowest_form_eV": {"r²SCAN": 1.96}}, {"hop": 2, "between_forms": ["one that isn't listed", "one that isn't listed"], "atoms_that_move_A": [["Si", 2.08], ["P", 1.46]], "P_at_the_top": {"height_A": -3.62, "neighbours_A": {"Si": [2.31, 2.6], "Ti": [2.4, 2.48, 2.53, 2.59]}, "next_atom_beyond_those_A": 3.1, "Voronoi_volume_A3": 15.6, "Bader_charge_e": -1.31}, "top_over_the_lowest_form_eV": {"r²SCAN": 1.97}}, {"hop": 3, "between_forms": ["B", "C"], "atoms_that_move_A": [["P", 2.64]], "P_at_the_top": {"height_A": -3.2, "neighbours_A": {"Ti": [2.36, 2.49, 2.54], "Si": [2.39, 2.4]}, "next_atom_beyond_those_A": 2.86, "Voronoi_volume_A3": 15.7, "Bader_charge_e": -1.21}, "top_over_its_two_ends_eV": {"r²SCAN": [1.25, 0.39]}, "top_over_the_lowest_form_eV": {"r²SCAN": 1.98}}], "lowest_route_along_[110]": {"hops_in_a_repeat": 26, "repeat_A": {"[110]": 7.16, "the normal to [110]": 4.13}, "highest_hop": 3, "migration_barrier_eV": {"r²SCAN": 1.98, "PBEsol": 1.75, "RPBE": 1.79}}, "lowest_route_along_the_normal_to_[110]": {"hops_in_a_repeat": 26, "repeat_A": {"[110]": 7.16, "the normal to [110]": 4.13}, "highest_hop": 3, "migration_barrier_eV": {"r²SCAN": 1.98, "PBEsol": 1.75, "RPBE": 1.79}}}], "result": {"in the perfect crystal": {"migration_barrier_eV": {"r²SCAN": 0.61, "PBEsol": 0.67, "RPBE": 0.6}}, "along [110]": {"migration_barrier_eV": {"r²SCAN": 1.98, "PBEsol": 1.75, "RPBE": 1.79}}, "along the normal to [110]": {"migration_barrier_eV": {"r²SCAN": 1.98, "PBEsol": 1.75, "RPBE": 1.79}}, "segregation_energy_eV_negative_if_bound": {"r²SCAN": -2.23, "PBEsol": -1.94, "RPBE": -1.97}, "easiest_top_over_the_lowest_state_in_the_perfect_crystal_eV": {"r²SCAN": -0.25, "PBEsol": -0.19, "RPBE": -0.18}, "easiest_direction_less_the_perfect_crystal_eV": {"r²SCAN": 1.37, "PBEsol": 1.08, "RPBE": 1.18}, "agreement": "The methods agree on the sign. In r²SCAN, PBEsol and RPBE the migration barrier is higher along the interface. They span 0.29 eV, or 21% of the largest.", "with_the_segregation_energy_counted": {"about": "That difference plus the segregation energy is the change in the activation energy of the flux that this defect carries, while it's dilute and in equilibrium with the perfect crystal. A strongly bound one soon fills its sites, and then gains less. Another defect may carry more.", "easiest_direction_less_the_perfect_crystal_eV": {"r²SCAN": -0.86, "PBEsol": -0.85, "RPBE": -0.79}, "agreement": "The methods agree on the sign. In r²SCAN, PBEsol and RPBE that flux has a lower activation energy along the interface. They span 0.07 eV, or 8% of the largest."}, "log10_rates": {"about": "The common logarithm of (kT/h) exp(−E/kT), per second, with that migration barrier as E. The prefactor is assumed, and entropies and correlation are left out, so it may be off by a few powers of ten. It's for a defect that is already there.", "at_100_C": {"easiest direction": {"r²SCAN": -13.9, "PBEsol": -10.7, "RPBE": -11.3, "spread": 3.2}, "perfect crystal": {"r²SCAN": 4.7, "PBEsol": 3.8, "RPBE": 4.8, "spread": 1.0}}, "at_400_C": {"easiest direction": {"r²SCAN": -1.7, "PBEsol": 0.0, "RPBE": -0.3, "spread": 1.7}, "perfect crystal": {"r²SCAN": 8.6, "PBEsol": 8.1, "RPBE": 8.7, "spread": 0.6}}}}, "structures": {"of": "P in place of Si, with one Si vacancy, at the interface, relaxed in r²SCAN", "cell_A": [[7.1153, 4.1324, 0.0], [-7.1577, 4.1324, 0.0], [-0.29, -1.2874, 25.1803]], "interface_at_z_A": 12.59, "symbols": "Ti Ti Ti C C C C C C C Si Si Si Si Si Si Si Si Si Si Si Si Si Ti Ti Ti Ti Ti Ti Ti Ti Ti Ti Ti Ti Ti Ti Ti Ti Ti C C C C C C C C C C C C C C C C C C C C C Ti Si Si Si Si Si Si Si Si Si Si Si Si Si Si Si Si Si Si Si Si Si Si Si Si Si Si Si Si Si Si Si Si Si Si Si Si Si Si Si Si Si Si Si Si Si Si Si Si Si Si Si Si Si Si Si P", "lowest_form_A": [[0.91, 5.34, 23.76], [-1.34, 1.06, 23.67], [3.35, 1.14, 23.97], [0.28, 1.77, 21.86], [3.36, 1.15, 21.79], [2.33, 4.12, 21.94], [-0.73, 4.65, 21.86], [5.43, 3.49, 21.93], [-2.76, 2.28, 21.94], [-5.85, 2.92, 21.94], [0.93, 2.02, 23.76], [2.78, 3.62, 23.83], [5.71, 2.69, 23.83], [1.05, -0.41, 23.82], [-3.17, 2.8, 23.84], [-1.38, 4.42, 23.72], [-0.02, -0.04, 21.26], [-4.13, 3.52, 21.3], [2.01, 2.32, 21.26], [-1.06, 2.91, 21.24], [-2.12, 5.86, 21.26], [4.02, 4.67, 21.3], [0.96, 5.28, 21.22], [0.1, 4.53, 0.62], [4.78, 4.54, 0.74], [-4.58, 4.5, 0.74], [2.51, 4.57, 2.92], [0.16, 0.4, 2.92], [-2.24, 4.5, 2.91], [1.35, 2.5, 5.03], [-1.03, 6.62, 5.03], [-3.39, 2.51, 5.04], [3.77, 2.51, 7.19], [1.37, 6.64, 7.2], [-0.98, 2.51, 7.11], [-4.52, 4.6, 9.39], [0.24, 4.62, 9.34], [4.99, 4.61, 9.27], [2.67, 4.66, 11.45], [5.54, 3.31, 11.78], [-3.86, 5.23, 14.41], [-0.78, 4.61, 14.38], [5.37, 3.44, 14.28], [2.29, 4.07, 14.28], [-5.86, 2.87, 14.41], [0.28, 1.71, 14.28], [-2.8, 2.28, 14.42], [-2.47, 4.07, 16.89], [0.61, 3.47, 16.85], [-0.44, 6.42, 16.86], [3.67, 2.9, 16.84], [-4.49, 1.7, 16.88], [1.63, 0.53, 16.88], [-1.41, 1.1, 16.84], [-1.1, 2.89, 19.35], [1.98, 2.33, 19.36], [0.94, 5.26, 19.36], [-2.11, 5.86, 19.37], [4.02, 4.66, 19.39], [-4.15, 3.47, 19.39], [-0.04, -0.05, 19.37], [-2.02, 4.56, 11.34], [2.42, 3.1, 0.9], [2.51, 6.0, 0.75], [0.04, 7.26, 0.8], [0.15, 1.79, 0.77], [-2.29, 3.04, 0.75], [-2.24, 5.95, 0.89], [2.55, 1.76, 2.92], [4.88, 3.17, 2.92], [0.17, 5.91, 2.87], [-4.67, 3.15, 2.93], [-2.17, 1.78, 2.91], [0.1, 3.15, 2.86], [-3.44, 5.24, 5.06], [3.75, 3.88, 5.04], [1.31, 5.24, 5.06], [-5.74, 3.89, 5.05], [-1.04, 1.1, 5.02], [-0.98, 3.92, 5.02], [-3.34, 3.91, 7.19], [-1.06, 5.24, 7.19], [1.42, 3.91, 7.16], [3.74, 5.24, 7.15], [6.18, 3.92, 7.14], [1.36, 1.1, 7.19], [-2.06, 3.16, 9.3], [-2.16, 6.06, 9.34], [2.52, 3.22, 9.36], [2.72, 5.99, 9.27], [0.06, 7.33, 9.29], [0.3, 2.01, 9.22], [-4.19, 3.12, 11.48], [-2.08, 1.89, 11.45], [3.13, 2.1, 11.42], [-4.17, 3.45, 13.78], [-1.15, 2.84, 13.68], [-2.17, 5.75, 13.74], [2.01, 2.28, 13.66], [0.88, 5.27, 13.78], [-0.01, -0.08, 13.72], [4.03, 4.69, 13.72], [-2.79, 2.29, 16.27], [0.28, 1.71, 16.21], [-0.77, 4.64, 16.26], [-3.83, 5.25, 16.27], [2.3, 4.07, 16.22], [-5.86, 2.89, 16.27], [5.37, 3.47, 16.21], [-1.41, 1.12, 18.74], [1.65, 0.54, 18.77], [0.61, 3.48, 18.74], [-2.46, 4.08, 18.77], [3.68, 2.9, 18.75], [-4.47, 1.71, 18.76], [-0.43, 6.44, 18.75], [0.56, 0.55, 11.05], [0.28, 5.55, 11.59]], "top_of_the_easiest_route_A": [[0.91, 5.34, 23.76], [-1.34, 1.06, 23.67], [3.35, 1.14, 23.97], [0.28, 1.77, 21.86], [3.36, 1.15, 21.79], [2.33, 4.12, 21.94], [-0.73, 4.65, 21.86], [5.43, 3.49, 21.93], [-2.76, 2.28, 21.94], [-5.85, 2.92, 21.94], [0.93, 2.02, 23.76], [2.78, 3.62, 23.83], [5.71, 2.69, 23.83], [1.05, -0.41, 23.82], [-3.17, 2.8, 23.84], [-1.38, 4.42, 23.72], [-0.02, -0.04, 21.26], [-4.13, 3.52, 21.3], [2.01, 2.32, 21.26], [-1.06, 2.91, 21.24], [-2.12, 5.86, 21.26], [4.02, 4.67, 21.3], [0.96, 5.28, 21.22], [0.06, 4.5, 0.63], [4.74, 4.51, 0.74], [-4.61, 4.47, 0.75], [2.43, 4.53, 2.94], [0.09, 0.36, 2.93], [-2.32, 4.46, 2.92], [1.25, 2.44, 5.05], [-1.14, 6.56, 5.05], [-3.49, 2.44, 5.04], [3.64, 2.44, 7.2], [1.23, 6.58, 7.27], [-1.14, 2.45, 7.12], [-4.69, 4.47, 9.4], [0.15, 4.52, 9.29], [4.83, 4.44, 9.26], [2.34, 4.38, 11.62], [5.4, 3.25, 11.79], [-3.81, 5.25, 14.4], [-0.7, 4.66, 14.46], [5.4, 3.45, 14.24], [2.35, 4.11, 14.26], [-5.82, 2.91, 14.4], [0.32, 1.72, 14.28], [-2.73, 2.33, 14.38], [-2.43, 4.08, 16.89], [0.65, 3.49, 16.85], [-0.4, 6.46, 16.87], [3.7, 2.92, 16.83], [-4.45, 1.72, 16.86], [1.67, 0.55, 16.88], [-1.38, 1.12, 16.83], [-1.08, 2.9, 19.35], [2.0, 2.33, 19.36], [0.96, 5.27, 19.36], [-2.09, 5.87, 19.36], [4.03, 4.67, 19.39], [-4.13, 3.48, 19.39], [-0.03, -0.04, 19.37], [-2.25, 4.3, 11.36], [2.39, 3.07, 0.9], [2.48, 5.96, 0.76], [0.0, 7.24, 0.8], [0.12, 1.76, 0.78], [-2.33, 3.0, 0.74], [-2.27, 5.92, 0.9], [2.48, 1.73, 2.94], [4.8, 3.13, 2.94], [0.09, 5.88, 2.88], [-4.76, 3.11, 2.93], [-2.24, 1.74, 2.92], [0.03, 3.11, 2.87], [-3.54, 5.15, 5.08], [3.65, 3.82, 5.07], [1.2, 5.19, 5.08], [-5.84, 3.84, 5.1], [-1.14, 1.03, 5.04], [-1.08, 3.85, 5.02], [-3.47, 3.83, 7.21], [-1.22, 5.13, 7.2], [1.3, 3.84, 7.16], [3.63, 5.21, 7.18], [6.07, 3.84, 7.16], [1.21, 1.05, 7.22], [-2.29, 5.83, 9.37], [2.4, 3.1, 9.33], [2.56, 5.82, 9.32], [-0.11, 7.16, 9.44], [-4.41, 2.93, 11.46], [-2.48, 1.56, 11.4], [3.1, 1.96, 11.37], [0.09, 5.67, 11.52], [-4.12, 3.48, 13.76], [-1.04, 2.96, 13.71], [-2.11, 5.7, 13.72], [2.05, 2.3, 13.65], [0.92, 5.3, 13.78], [0.02, -0.06, 13.66], [4.09, 4.73, 13.7], [-2.74, 2.32, 16.26], [0.32, 1.72, 16.21], [-0.73, 4.67, 16.3], [-3.8, 5.26, 16.27], [2.34, 4.09, 16.2], [-5.82, 2.91, 16.27], [5.4, 3.48, 16.19], [-1.39, 1.13, 18.74], [1.67, 0.55, 18.77], [0.64, 3.48, 18.74], [-2.44, 4.09, 18.77], [3.7, 2.91, 18.74], [-4.44, 1.72, 18.75], [-0.41, 6.46, 18.75], [0.08, 3.12, 11.48], [0.35, 0.65, 11.06], [-0.53, 2.13, 9.39]]}, "run_times": ["search for forms and paths on the learned potential PET-MAD (118 atoms): 855 s on 16 vCPUs (Intel Xeon).", "r²SCAN relaxations of forms, paths and saddles in the DFT code, 18 runs (118 atoms): 11 to 127 s each on one H100.", "force constants on the learned potential PET-MAD, from which DFT's optimiser starts, 10 runs (118 atoms): 34 to 178 s each on 8 vCPUs (AMD EPYC, Intel Xeon).", "search for forms and paths on the learned potential PET-MAD, 18 runs (95 to 118 atoms): 3 to 433 s each on 8 vCPUs (AMD EPYC, Intel Xeon).", "r²SCAN single point, with a search for lower electronic states, in the DFT code, 15 runs (95 to 119 atoms): 285 to 858 s each on 8 vCPUs (AMD EPYC, AMD EPYC 9755).", "PBEsol stresses of the perfect crystal, for its lattice, in the DFT code (6 atoms): 76 s on 16 vCPUs (AMD EPYC).", "PBEsol single point, with a search for lower electronic states, in the DFT code, 8 runs (95 to 119 atoms): 203 to 317 s each on 8 vCPUs (AMD EPYC, AMD EPYC 9755).", "RPBE stresses of the perfect crystal, for its lattice, in the DFT code (6 atoms): 59 s on 16 vCPUs (AMD EPYC).", "RPBE single point, with a search for lower electronic states, in the DFT code, 8 runs (95 to 119 atoms): 174 to 289 s each on 8 vCPUs (AMD EPYC, AMD EPYC 9755).", "r²SCAN relaxations of forms, paths and saddles in the DFT code, 12 runs (95 atoms): 219 to 511 s each on 8 vCPUs (AMD EPYC 9755)."]}